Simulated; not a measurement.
{"material": "amorphous Si₄₅Y₃₉Al₈Sc₈ oxide", "family": "silicate, aluminate and oxynitride glasses", "design": {"Al": 8, "Mg": 0, "Sr": 0, "La": 0, "Y": 39, "Sc": 8, "Ta": 0, "Ti": 0, "nitrogen": 0}, "nominal_atomic_percent": {"Si": 16.51, "Y": 14.31, "Al": 2.94, "Sc": 2.94, "O": 63.3}, "method": "One small cell of this glass, which a learned potential quenched from the melt. r²SCAN in the DFT code relaxed the atoms without spin, in a cell whose volume the potential had set, and HSE06 was run on the result. A gap lies between a cell's highest filled and lowest empty levels at Γ, so tail and defect states count. The formation energy is from the elements' crystals and O₂ and N₂ molecules, with no correction. The quench is many orders of magnitude faster than any real melt's, and the glass has no hydrogen or pores, so a deposited film may be denser or lighter. This composition may crystallise or unmix when it is really melted.", "check_against_measurements": "None of these values has been checked against measurements.", "atoms_in_the_cell": {"Al": 3, "O": 50, "Sc": 2, "Si": 13, "Y": 11}, "shows_crystalline_order": false, "formation_energy_ev_per_atom": -3.33, "r2scan_gap_ev": 4.796, "hse06_gap_ev": 5.901, "relaxation": {"converged": true, "steps": 5, "energy_change_ev": -0.097, "largest_force_left_ev_per_angstrom": 0.046}, "structure_from_the_learned_potential": {"cubic_cell_side_angstrom": 10.177, "positions_angstrom": {"Al": [[2.438, 4.304, 3.097], [1.928, 1.847, 4.845], [1.806, 9.824, 2.254]], "O": [[7.249, 4.299, 7.408], [2.366, 1.576, 6.499], [5.22, 0.361, 2.482], [6.097, 3.999, 4.954], [10.14, 5.492, 10.043], [3.346, 9.382, 6.396], [8.169, 3.489, 0.353], [8.716, 8.245, 0.562], [7.645, 5.994, 1.162], [1.379, 9.192, 8.937], [7.992, 8.174, 5.572], [6.747, 6.415, 3.859], [5.769, 3.226, 2.247], [3.584, 0.54, 8.658], [0.404, 2.695, 4.938], [5.18, 7.108, 6.982], [1.551, 5.809, 7.824], [0.187, 10.123, 1.668], [7.733, 0.754, 0.819], [6.862, 7.048, 9.166], [1.675, 3.373, 1.793], [9.167, 6.515, 7.252], [1.077, 5.335, 3.464], [5.006, 1.429, 6.564], [4.621, 8.279, 3.899], [9.19, 0.427, 4.597], [5.966, 2.241, 9.939], [8.221, 1.465, 8.64], [2.764, 6.707, 5.519], [9.276, 7.087, 3.528], [0.583, 8.03, 5.929], [3.084, 3.031, 4.183], [8.951, 9.257, 7.607], [8.63, 4.652, 4.988], [3.743, 2.399, 0.631], [4.271, 7.857, 9.259], [1.906, 8.128, 2.707], [2.954, 9.902, 0.856], [1.404, 1.481, 9.923], [7.986, 2.347, 5.815], [2.237, 6.393, 0.232], [6.128, 9.395, 8.368], [8.468, 2.38, 3.187], [6.175, 0.214, 4.77], [2.176, 0.383, 3.831], [7.282, 8.855, 3.171], [3.817, 5.414, 2.947], [2.038, 3.885, 9.402], [5.942, 8.169, 1.085], [5.002, 4.818, 0.261]], "Sc": [[2.478, 8.509, 4.655], [8.67, 0.302, 2.617]], "Si": [[7.621, 2.087, 10.007], [1.437, 5.389, 9.384], [3.631, 0.724, 6.974], [2.171, 2.812, 0.398], [5.638, 7.834, 8.335], [5.121, 3.309, 0.75], [7.856, 7.557, 4.06], [7.314, 7.46, 0.588], [2.3, 0.143, 9.591], [9.149, 2.043, 4.648], [5.719, 9.427, 3.552], [7.468, 3.951, 5.885], [9.27, 8.012, 6.646]], "Y": [[8.222, 5.236, 9.032], [4.203, 6.634, 1.151], [7.582, 4.471, 2.775], [0.411, 6.73, 1.85], [7.197, 0.358, 6.776], [5.213, 0.026, 0.271], [2.691, 7.647, 7.648], [5.121, 2.136, 4.174], [9.485, 9.97, 9.609], [4.817, 6.142, 4.909], [0.495, 5.716, 5.526]]}}, "structure_relaxed_by_dft": {"cubic_cell_side_angstrom": 10.177, "positions_angstrom": {"Al": [[2.432, 4.299, 3.096], [1.926, 1.837, 4.855], [1.801, 9.825, 2.271]], "O": [[7.261, 4.292, 7.388], [2.394, 1.595, 6.505], [5.224, 0.34, 2.472], [6.122, 3.998, 4.934], [10.141, 5.507, 10.024], [3.36, 9.397, 6.391], [8.119, 3.498, 0.338], [8.687, 8.292, 0.533], [7.693, 6.021, 1.189], [1.381, 9.213, 8.954], [7.975, 8.153, 5.583], [6.768, 6.389, 3.856], [5.773, 3.226, 2.236], [3.594, 0.529, 8.675], [0.397, 2.67, 4.926], [5.188, 7.109, 6.981], [1.562, 5.823, 7.824], [0.185, 10.108, 1.675], [7.748, 0.782, 0.808], [6.855, 7.029, 9.171], [1.626, 3.385, 1.798], [9.157, 6.51, 7.257], [1.079, 5.349, 3.465], [5.046, 1.431, 6.616], [4.63, 8.254, 3.897], [9.182, 0.403, 4.559], [5.929, 2.227, 9.928], [8.181, 1.482, 8.621], [2.779, 6.72, 5.515], [9.291, 7.131, 3.529], [0.568, 8.015, 5.931], [3.073, 3.026, 4.182], [8.949, 9.26, 7.606], [8.641, 4.67, 4.983], [3.718, 2.435, 0.691], [4.281, 7.867, 9.266], [1.931, 8.127, 2.712], [2.96, 9.904, 0.869], [1.414, 1.489, 9.946], [7.985, 2.335, 5.788], [2.23, 6.386, 0.246], [6.142, 9.381, 8.374], [8.477, 2.369, 3.171], [6.117, 0.202, 4.779], [2.178, 0.373, 3.848], [7.27, 8.843, 3.177], [3.817, 5.406, 2.958], [2.043, 3.899, 9.4], [5.947, 8.165, 1.087], [4.994, 4.819, 0.256]], "Sc": [[2.507, 8.51, 4.658], [8.656, 0.269, 2.602]], "Si": [[7.581, 2.096, 9.991], [1.438, 5.4, 9.377], [3.653, 0.731, 6.987], [2.154, 2.836, 0.411], [5.64, 7.825, 8.341], [5.112, 3.311, 0.745], [7.86, 7.551, 4.062], [7.313, 7.464, 0.581], [2.309, 0.153, 9.609], [9.142, 2.014, 4.628], [5.715, 9.414, 3.552], [7.489, 3.949, 5.871], [9.262, 8.004, 6.652]], "Y": [[8.214, 5.239, 9.022], [4.184, 6.622, 1.169], [7.596, 4.44, 2.762], [0.418, 6.735, 1.847], [7.181, 0.357, 6.753], [5.216, 0.003, 0.263], [2.722, 7.652, 7.643], [5.128, 2.143, 4.175], [9.472, 10.005, 9.587], [4.834, 6.129, 4.905], [0.509, 5.724, 5.55]]}}, "run_times": ["a learned potential's quench at 7 K/ps in LAMMPS, 4 melts to a run, 4 runs (398 to 403 atoms): 3,454 to 4,079 s each on 4 vCPUs (AMD EPYC).", "a learned potential's quench of 6 small cells in LAMMPS (79 atoms): 342 s on 4 vCPUs (AMD EPYC).", "r²SCAN relaxation, 6 runs (79 atoms): 21 to 64 s each on 16 vCPUs (Intel Xeon).", "r²SCAN single point, 6 runs (79 atoms): 7 to 13 s each on 16 vCPUs (Intel Xeon).", "HSE06 single point, 6 runs (79 atoms): 15 to 31 s each on 16 vCPUs (Intel Xeon)."]}